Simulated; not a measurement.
{"material": "amorphous Si₁₄Ga₁₃Te₇₃", "family": "chalcogenide glasses", "design": {"Ge": 0, "As": 0, "Sb": 0, "Si": 14, "Ga": 13, "chalcogens": {"Te": 100}}, "nominal_atomic_percent": {"Si": 14, "Ga": 13, "Te": 73.0}, "method": "One small cell of this glass, which a learned potential quenched from the melt. r²SCAN-D3 in the DFT code relaxed the atoms without spin, in a cell whose volume the potential had set, and HSE06 was run on the result. A gap lies between a cell's highest filled and lowest empty levels at Γ. The gap without tail states leaves about four orbitals per hundred atoms out of each band. The formation energy is from the elements' crystals, with no correction. The quench is many orders of magnitude faster than any real melt's, and the glass has no hydrogen or pores, so a deposited film may be denser or lighter. This composition may crystallise or unmix when it is really melted. In tests r²SCAN-D3 lowered the potential's resting cells by 20 to 75 meV/atom, so the potential's structures are approximate.", "check_against_measurements": "None of these values has been checked against measurements.", "atoms_in_the_cell": {"Ga": 10, "Si": 11, "Te": 57}, "shows_crystalline_order": false, "formation_energy_ev_per_atom": -0.06, "r2scan_gap_ev": 0.203, "r2scan_gap_without_tail_states_ev": 0.972, "hse06_gap_ev": 0.321, "hse06_gap_without_tail_states_ev": 1.326, "relaxation": {"converged": true, "steps": 18, "energy_change_ev": -3.496, "largest_force_left_ev_per_angstrom": 0.033}, "structure_from_the_learned_potential": {"cubic_cell_side_angstrom": 14.085, "positions_angstrom": {"Ga": [[3.302, 12.723, 10.448], [1.484, 7.703, 3.028], [7.107, 2.824, 6.183], [3.27, 5.519, 13.038], [10.549, 9.946, 1.303], [11.705, 7.726, 4.099], [11.145, 3.241, 10.751], [4.298, 0.446, 13.764], [0.915, 3.569, 10.36], [3.169, 9.351, 9.518]], "Si": [[12.959, 0.277, 10.102], [5.174, 12.864, 2.735], [6.963, 13.173, 5.977], [2.483, 5.723, 7.608], [9.642, 8.761, 4.809], [6.384, 6.64, 12.518], [10.002, 4.429, 4.559], [9.998, 5.861, 12.245], [7.928, 5.53, 4.778], [9.785, 10.893, 8.147], [8.991, 9.279, 11.782]], "Te": [[10.634, 0.728, 10.965], [13.945, 9.041, 4.758], [12.83, 3.834, 8.764], [10.005, 10.982, 3.707], [1.105, 5.837, 11.632], [9.063, 4.692, 10.223], [6.419, 3.801, 3.785], [12.85, 1.619, 1.429], [1.593, 11.886, 12.319], [12.082, 5.531, 5.425], [0.497, 5.606, 1.811], [5.106, 10.928, 10.262], [8.004, 1.567, 13.352], [2.295, 13.066, 8.052], [9.694, 2.332, 5.935], [2.809, 4.199, 1.189], [3.284, 0.378, 3.332], [11.179, 8.042, 11.66], [2.004, 0.132, 0.901], [8.228, 9.864, 0.015], [4.317, 7.187, 8.557], [0.379, 6.989, 7.701], [11.765, 7.647, 1.51], [7.667, 7.729, 3.6], [8.25, 5.915, 14.073], [11.81, 4.31, 13.024], [7.102, 5.32, 7.131], [0.6, 1.312, 11.66], [7.354, 13.829, 3.554], [1.935, 9.607, 1.286], [5.474, 12.316, 0.293], [2.865, 3.43, 8.641], [3.716, 7.305, 4.324], [13.409, 13.303, 5.039], [4.216, 1.049, 11.164], [4.664, 10.59, 3.728], [7.049, 0.775, 10.906], [2.887, 4.863, 5.242], [0.338, 11.308, 3.005], [5.829, 10.938, 6.218], [1.472, 9.186, 11.509], [11.992, 11.758, 14.081], [5.737, 2.442, 0.597], [9.097, 11.465, 10.528], [9.295, 13.13, 7.009], [5.657, 0.9, 7.158], [7.216, 7.97, 10.521], [13.107, 1.179, 7.738], [1.9, 10.444, 7.463], [13.69, 1.758, 4.063], [10.881, 13.764, 1.495], [12.296, 10.782, 7.797], [8.942, 8.67, 7.265], [10.231, 3.898, 2.183], [4.49, 7.772, 13.738], [5.256, 4.595, 11.596], [13.124, 11.833, 10.253]]}}, "structure_relaxed_by_dft": {"cubic_cell_side_angstrom": 14.085, "positions_angstrom": {"Ga": [[3.482, 12.636, 10.285], [1.732, 8.048, 3.085], [7.131, 2.668, 6.261], [3.142, 5.71, 12.948], [10.35, 9.85, 1.495], [11.759, 7.285, 4.167], [11.046, 3.172, 10.733], [4.303, 0.726, 13.589], [0.914, 3.654, 10.148], [3.39, 9.345, 9.817]], "Si": [[13.02, 0.153, 10.146], [5.049, 12.991, 2.702], [6.905, 13.022, 6.019], [2.637, 5.789, 7.539], [9.812, 8.459, 4.921], [6.409, 6.671, 12.595], [9.946, 4.019, 4.695], [10.064, 5.781, 12.283], [7.959, 5.331, 4.877], [9.838, 10.779, 8.086], [9.14, 9.23, 11.838]], "Te": [[10.672, 0.632, 10.927], [14.014, 8.394, 5.165], [12.751, 3.596, 8.681], [9.916, 10.776, 3.938], [0.977, 5.932, 11.457], [9.17, 4.836, 10.14], [6.655, 3.512, 3.642], [12.2, 2.054, 1.567], [1.633, 12.033, 12.165], [12.289, 4.815, 4.737], [0.721, 6.324, 1.405], [5.352, 10.915, 10.424], [8.02, 1.582, 12.952], [2.523, 12.954, 7.89], [9.713, 2.266, 6.452], [2.767, 4.473, 1.124], [3.554, 0.925, 3.095], [11.301, 7.983, 11.886], [2.049, 0.812, 0.789], [8.286, 10.147, 14.019], [4.335, 6.988, 9.043], [0.494, 7.17, 7.73], [11.821, 7.706, 1.567], [7.783, 7.528, 3.713], [8.288, 5.987, 0.019], [11.89, 4.212, 13.006], [6.833, 5.148, 7.088], [0.713, 1.353, 11.58], [7.314, 13.619, 3.589], [1.711, 10.492, 1.885], [5.354, 12.552, 0.243], [2.701, 3.385, 8.264], [4.018, 7.715, 4.238], [12.959, 13.266, 4.953], [4.161, 1.027, 10.943], [4.063, 11.07, 4.117], [6.993, 0.935, 10.414], [3.115, 5.242, 5.118], [13.349, 10.945, 3.134], [6.015, 10.712, 6.111], [1.631, 9.277, 11.821], [12.09, 11.901, 0.703], [5.855, 2.985, 13.908], [9.26, 11.329, 10.476], [9.242, 12.987, 6.971], [5.487, 0.79, 7.027], [7.35, 7.897, 10.621], [13.435, 1.038, 7.798], [1.958, 10.273, 7.77], [13.944, 1.361, 3.772], [10.511, 13.996, 1.733], [12.318, 10.979, 7.684], [9.129, 8.476, 7.382], [9.216, 2.978, 2.433], [4.475, 7.883, 13.649], [5.208, 4.614, 11.512], [13.361, 11.715, 10.216]]}}, "run_times": ["a learned potential's quench at 0.5 K/ps in LAMMPS, 4 melts to a run, 4 runs (400 atoms): 4,143 to 4,205 s each on 4 vCPUs (AMD EPYC).", "a learned potential's quench of 6 small cells in LAMMPS (78 atoms): 172 s on 4 vCPUs (AMD EPYC).", "r²SCAN-D3 relaxation, 6 runs (78 atoms): 309 to 620 s each on 16 vCPUs (Intel Xeon).", "r²SCAN-D3 single point, 6 runs (78 atoms): 13 to 48 s each on 16 vCPUs (Intel Xeon).", "HSE06 single point, 6 runs (78 atoms): 45 to 85 s each on 16 vCPUs (Intel Xeon)."]}